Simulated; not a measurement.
{"material": "Fd-3m ScNi₂(111) on F-43m CdSe(110)", "family": "metals on semiconductors and insulators", "design": {"substrate": "CdSe F-43m", "film": "ScNi2", "fit": 1}, "method": "One abrupt interface between two stoichiometric slabs in vacuum, at 0 K, with the film strained to the substrate. Indices are on the axes of each space group's standard setting. Each crystal was relaxed beforehand in r²SCAN+rVV10 in VASP. The learned potential PET-MAD ranked its faces and endings, and with D3 chose the arrangement, and but for magnetic metals and some other magnets set the film's thinning and inner displacements and each slab's far face, which DFT holds as they are. r²SCAN+rVV10 in our DFT code (PAW, 480 eV, dipole correction) relaxed up to 6 Å on each side of the interface, and the same atoms of each slab alone, for up to three pairs of endings. The values are those of the pair with the highest work of separation less the cost of its two cuts, which is the potential's less what the bare slabs gain in DFT. Band edges are those of the unstrained bulk crystals in HSE06, plus any spin–orbit shift from r²SCAN in VASP, lined up by the atoms' potentials in each slab's middle, and followed to the interface along any field there.", "check_against_measurements": {"summary": "The barriers were compared with published measurements on 249 pairs, whatever face was measured and with a pair's two barriers related by its measured gap, and were 0.45 eV off for electrons and 0.53 for holes (root mean square), with the largest misses on wide gaps. Their differences between two substrates under one metal beat predicting none, though for electrons only narrowly without the gaps of over 5 eV, but those between two metals on one substrate didn't: they were 0.44 eV off against 0.38, though 70% of those measured at 0.2 eV or more had the right sign. The works were compared with those of 62 pairs, mostly from liquid drops on ceramics or glass and then raised by 28% (the median by which the solid metals' calculated surface energies exceed their liquids' measured surface tensions), and were 0.76 J/m² too high on average, most of all on nitrides, SiC and diamond, and their differences were worse than predicting none (1.04 against 0.54 J/m²). The dipole is unchecked. Where two metals' barriers were calculated to differ by 0.65 eV or more, the measured difference was typically a third of that, so a ranking of metals is the calculation's, and may not hold in real contacts. The 25 electron barriers that were calculated at 0.6 eV or less, with 1.5 eV or more for holes, were 0.5 eV too low on average. About a fifth of the library was added after this comparison: most of its magnets, ordered alloys and semimetals, every crystal of over 24 atoms, and those with Pr, Nd or a noble gas. Eleven electron barriers with those metals, seven of them Cr's, were then 0.77 eV off, or 0.43 without Cr on BN, which was 2.2 eV too low. Three more were stopped unfinished.", "properties": {"electron barrier": {"bar": "missed, with an error in a change of substrate of 0.63 eV, against a bar of 0.40 and 1.31 for predicting no change", "least_change_taken_as_resolved": "0.65 eV"}, "hole barrier": {"bar": "missed, with an error in a change of substrate of 0.80 eV, against a bar of 0.40 and 1.71 for predicting no change", "least_change_taken_as_resolved": "0.8 eV"}}, "failed": {"a barrier's change between two metals on one substrate": "an error of 0.44 eV, against a bar of 0.40 and 0.38 for predicting no change", "work of separation": "an error in a change of 1.04 J/m², against a bar of 0.45 and 0.54 for predicting no change"}}, "known_limit": "Against measurements of liquid metals on crystals with a gap, this method's works of separation did worse than predicting no change. They are those of ideal, clean faces, and can be many times the measured ones, above all on diamond, SiC and nitrides. Our DFT code often warns that a k-mesh, which is shifted off Γ, lacks the crystal's symmetry. For 107 bulk crystals with that warning, the HSE06 gaps were within 0.1 eV of VASP's. Its effect on the slabs is untested.", "warnings": ["Nothing tests how far the two crystals would react in time, or whether this interface could be grown. Other faces, endings or oxygen contents can give very different values."], "caution": "Some of these results are doubtful; see the notes after them.", "substrate": {"formula": "CdSe", "space_group": "F-43m", "lattice_lengths_A": [6.111, 6.111, 6.111], "face": "(110)", "cells_in_the_ending": 1, "outer_planes_before_relaxing": "CdSe, CdSe at 2.2 Å", "on_the_relaxed_bare_face": "each element's outermost atom lies at a depth of 0.0 Å for Se and 0.7 Å for Cd", "hse06_gap_eV": 1.39, "r2scan_rvv10_gap_without_spin_orbit_coupling_eV": 1.01, "spin_orbit_coupling_included": true, "bare_ionisation_energy_eV": 6.18, "bare_electron_affinity_eV": 4.79}, "film": {"formula": "ScNi2", "space_group": "Fd-3m", "lattice_lengths_A": [6.838, 6.838, 6.838], "face": "(111)", "cells_in_the_ending": 1, "outer_planes_before_relaxing": "Sc, Ni at 0.5 Å, Sc at 1.0 Å, Ni₃ at 2.5 Å", "on_the_relaxed_bare_face": "each element's outermost atom lies at a depth of 0.0 Å for Sc and 0.5 Å for Ni", "note": "The lattice lengths are the unstrained crystal's, and the bare levels the strained film's.", "bare_work_function_eV": 3.79}, "fit": "5 cells of ScNi₂(111) on 4 of CdSe(110), with [1-21] along [1-10], in 105.6 Å² and 178 atoms; the film is strained by +3.2% and +1.1% in the plane and −1.4% along its normal", "values": {"electron_barrier_eV": -0.4, "hole_barrier_eV": 1.79, "work_of_separation_J_per_m2": 2.04, "shortest_distance_across_A": 2.35, "interface_dipole_eV": -0.6}, "standard_errors": {"electron_barrier_eV": 0.4, "hole_barrier_eV": 0.4, "interface_dipole_eV": 0.4}, "definitions": {"electron_barrier_eV": "The substrate's conduction edge less the Fermi level.", "hole_barrier_eV": "The Fermi level less the substrate's valence edge.", "work_of_separation_J_per_m2": "The energy to part the interface into two relaxed slabs, with the film still strained.", "shortest_distance_across_A": "The shortest distance between an atom of the substrate and one of the film.", "interface_dipole_eV": "How far joining raises the film's levels against the substrate's, from where a common vacuum level puts them.", "standard_errors": "Rough allowances for tied endings, a field in a slab, charge in r²SCAN's bands or a semimetal's gap on the k-mesh. They aren't statistical, and leave out the method's own error."}, "search": ["the learned potential PET-MAD, with D3's dispersion, relaxed 30 placings of 3 pairs of endings, and has a work of separation of 2.14 J/m² for this one", "CdSe ends, before relaxing and in one cell of its face, in CdSe, CdSe at 2.2 Å", "ScNi₂ ends, before relaxing and in one cell of its face, in Sc, Ni at 0.5 Å, Sc at 1.0 Å, Ni₃ at 2.5 Å"], "other_endings": ["in the same DFT with ScNi₂ ending in Ni₃, Sc at 1.5 Å, Ni at 2.0 Å, Sc at 2.5 Å, which ranks 0.36 J/m² behind: electron barrier −0.20 eV, hole barrier 1.59 eV, dipole +0.14 eV and work of separation 1.67 J/m², with a bare work function of 4.73 eV for ScNi₂ and Ni–Se nearest across (its joined cell's furthest atom, of Cd, moved 1.75 Å; less sure, for charge in r²SCAN's own bands, a negative barrier and a rearranged joined cell)", "in the same DFT with ScNi₂ ending in Sc, Ni₃ at 1.5 Å, Sc at 3.0 Å, which ranks 0.61 J/m² behind: electron barrier −0.19 eV, hole barrier 1.58 eV, dipole −1.79 eV and work of separation 1.68 J/m², with a bare work function of 2.81 eV for ScNi₂ and Ni–Se nearest across (its joined cell's furthest atom, of Cd, moved 2.49 Å; less sure, for charge in r²SCAN's own bands, a negative barrier and a rearranged joined cell)"], "bonding": "shortest distance across 2.35 Å (Ni–Se, the film's atom first); contacts within 1.17 times their covalent radii and 0.7 Å of both atoms' shortest: Ni–Se 3.8 per nm² at 2.35–2.48 Å, Ni–Cd 3.8 per nm² at 2.45–2.83 Å, Sc–Se 10.4 per nm² at 2.71–2.98 Å, Sc–Cd 10.4 per nm² at 2.79–3.38 Å", "structure": {"cell_A": [[-8.642, 0.0, 0.0], [-4.321, -12.222, 0.0], [0.0, 0.0, 48.0]], "symbols": "Cd Se Cd Se Cd Se Cd Se Cd Se Cd Se Cd Se Cd Se Cd Se Cd Se Cd Se Cd Se Cd Se Cd Se Cd Se Cd Se Cd Se Cd Se Cd Se Cd Se Cd Se Cd Se Cd Se Cd Se Cd Se Cd Se Cd Se Cd Se Cd Se Cd Se Cd Se Cd Se Cd Se Cd Se Cd Se Cd Se Cd Se Cd Se Cd Se Cd Se Cd Se Cd Se Cd Se Cd Se Ni Ni Ni Sc Ni Sc Ni Ni Ni Sc Ni Sc Ni Ni Ni Sc Ni Sc Ni Ni Ni Sc Ni Sc Ni Ni Ni Sc Ni Sc Ni Ni Ni Sc Ni Sc Ni Ni Ni Sc Ni Sc Ni Ni Ni Sc Ni Sc Ni Ni Ni Sc Ni Sc Ni Ni Ni Sc Ni Sc Ni Ni Ni Sc Ni Sc Ni Ni Ni Sc Ni Sc Ni Ni Ni Sc Ni Sc Ni Ni Ni Sc Ni Sc Ni Ni Ni Sc Ni Sc", "substrate_atoms": 88, "positions_from_the_learned_potential_A": [[-8.64, -5.63, 8.0], [-6.48, -4.42, 7.27], [-6.48, -3.04, 9.49], [-8.64, -1.51, 9.66], [-8.64, -6.07, 11.82], [-6.48, -4.54, 11.73], [-6.48, -3.06, 13.92], [-8.64, -1.53, 13.92], [-8.64, -6.11, 16.08], [-6.48, -4.58, 16.08], [-6.48, -3.06, 18.24], [-8.64, -1.53, 18.24], [-8.64, -6.11, 20.4], [-6.48, -4.58, 20.4], [-6.48, -3.06, 22.56], [-8.64, -1.53, 22.56], [-8.6, -6.1, 24.66], [-6.5, -4.55, 24.74], [-6.7, -3.04, 26.83], [-8.72, -1.33, 27.07], [-7.67, -7.53, 29.31], [-6.99, -4.07, 29.36], [-4.32, -5.63, 8.0], [-2.15, -4.42, 7.27], [-2.16, -3.04, 9.49], [-4.32, -1.51, 9.66], [-4.32, -6.07, 11.82], [-2.16, -4.54, 11.73], [-2.16, -3.06, 13.92], [-4.32, -1.53, 13.92], [-4.32, -6.11, 16.08], [-2.16, -4.58, 16.08], [-2.16, -3.06, 18.24], [-4.32, -1.53, 18.24], [-4.32, -6.11, 20.4], [-2.16, -4.58, 20.4], [-2.16, -3.06, 22.56], [-4.32, -1.53, 22.56], [-4.29, -5.98, 24.58], [-2.09, -4.55, 24.77], [-2.12, -3.03, 26.9], [-4.4, -1.67, 26.75], [-4.59, -6.05, 28.88], [-2.42, -4.28, 29.29], [-8.64, -11.74, 8.0], [-6.48, -10.53, 7.27], [-6.48, -9.15, 9.49], [-8.64, -7.62, 9.66], [-8.64, -12.18, 11.82], [-6.48, -10.65, 11.73], [-6.48, -9.17, 13.92], [-8.64, -7.64, 13.92], [-4.32, 0.0, 16.08], [-6.48, -10.69, 16.08], [-6.48, -9.17, 18.24], [-8.64, -7.64, 18.24], [-8.64, -12.22, 20.4], [-6.48, -10.69, 20.4], [-6.48, -9.17, 22.56], [-8.64, -7.64, 22.56], [-8.69, -12.2, 24.68], [-6.47, -10.77, 24.68], [-6.44, -9.22, 26.75], [-8.56, -7.6, 26.84], [-4.03, -0.79, 29.18], [-6.7, -10.82, 28.99], [-4.32, -11.74, 8.0], [-10.8, -10.53, 7.27], [-10.8, -9.15, 9.49], [-4.32, -7.62, 9.66], [-4.32, -12.18, 11.82], [-10.8, -10.65, 11.73], [-10.8, -9.17, 13.92], [-4.32, -7.64, 13.92], [0.0, 0.0, 16.08], [-10.8, -10.69, 16.08], [-10.8, -9.17, 18.24], [-4.32, -7.64, 18.24], [-4.32, -12.22, 20.4], [-10.8, -10.69, 20.4], [-10.8, -9.17, 22.56], [-4.32, -7.64, 22.56], [-8.61, -0.04, 24.72], [-10.83, -10.66, 24.82], [-10.81, -8.93, 26.81], [-4.41, -7.5, 26.73], [-7.04, -0.31, 28.97], [-11.23, -9.26, 29.48], [-2.49, -1.85, 40.73], [-6.81, -11.59, 40.73], [-9.02, -3.06, 40.73], [-0.35, -0.61, 39.64], [-3.24, -0.61, 38.9], [-1.8, -3.06, 38.49], [-8.29, -11.6, 37.0], [-3.97, -1.84, 37.0], [-1.8, -0.61, 37.0], [-1.79, -3.07, 35.54], [-0.37, -0.63, 35.03], [-3.26, -0.62, 34.8], [-9.73, -4.23, 33.01], [-1.13, -1.82, 33.06], [-3.27, -3.11, 33.12], [-3.42, -0.67, 32.04], [-1.96, -2.83, 31.08], [-0.93, -0.51, 30.53], [-6.82, -4.3, 40.73], [-6.81, -1.81, 40.73], [-4.7, -5.5, 40.73], [-4.67, -3.06, 39.64], [-7.56, -3.05, 38.9], [-6.12, -5.5, 38.49], [-8.29, -1.83, 37.0], [-8.29, -4.28, 37.0], [-6.12, -3.05, 37.0], [-6.11, -5.49, 35.53], [-4.72, -3.11, 35.04], [-7.6, -3.08, 34.62], [-5.41, -6.75, 33.08], [-5.41, -4.33, 33.0], [-7.56, -5.45, 33.05], [-7.63, -2.82, 31.67], [-6.11, -5.76, 30.93], [-4.72, -3.19, 30.75], [-6.82, -9.19, 40.73], [-6.81, -6.7, 40.73], [-4.7, -10.39, 40.73], [-4.67, -7.94, 39.64], [-7.56, -7.94, 38.9], [-6.12, -10.39, 38.49], [-8.29, -6.71, 37.0], [-8.29, -9.17, 37.0], [-6.12, -7.94, 37.0], [-6.1, -10.4, 35.56], [-4.67, -7.93, 35.04], [-7.58, -7.94, 34.8], [-5.43, -11.62, 33.08], [-5.4, -9.22, 33.15], [-7.6, -10.39, 33.2], [-7.62, -7.9, 32.06], [-6.25, -10.35, 31.23], [-4.81, -8.25, 30.81], [-2.49, -6.74, 40.73], [-2.49, -4.26, 40.73], [-9.02, -7.95, 40.73], [-8.99, -5.5, 39.64], [-3.24, -5.5, 38.9], [-10.44, -7.95, 38.49], [-3.97, -4.27, 37.0], [-3.97, -6.73, 37.0], [-10.44, -5.5, 37.0], [-10.46, -7.92, 35.54], [-9.01, -5.46, 35.02], [-3.26, -5.49, 34.63], [-9.75, -9.17, 33.15], [-9.77, -6.68, 33.1], [-3.24, -7.99, 33.05], [-3.29, -5.68, 31.71], [-10.25, -7.88, 31.11], [-9.03, -5.39, 30.76], [-11.14, -11.63, 40.73], [-11.13, -9.15, 40.73], [-4.7, -0.61, 40.73], [-8.99, -10.39, 39.64], [-11.88, -10.39, 38.9], [-6.12, -0.61, 38.49], [-3.97, -9.16, 37.0], [-12.61, -11.62, 37.0], [-10.44, -10.39, 37.0], [-6.16, -0.63, 35.53], [-9.04, -10.39, 35.09], [-11.9, -10.37, 34.65], [-5.47, -1.89, 33.12], [-9.77, -11.6, 33.17], [-7.59, -0.63, 33.07], [-11.83, -10.64, 31.72], [-5.9, -0.58, 31.13], [-8.93, -10.32, 30.66]], "relaxed_positions_A": [[-8.64, -5.63, 8.0], [-6.48, -4.42, 7.27], [-6.48, -3.04, 9.49], [-8.64, -1.51, 9.66], [-8.64, -6.07, 11.82], [-6.48, -4.54, 11.73], [-6.48, -3.06, 13.92], [-8.64, -1.53, 13.92], [-8.64, -6.11, 16.08], [-6.48, -4.58, 16.08], [-6.48, -3.06, 18.24], [-8.64, -1.53, 18.24], [-8.64, -6.11, 20.4], [-6.48, -4.58, 20.4], [-6.48, -3.06, 22.56], [-8.64, -1.53, 22.56], [-8.6, -6.1, 24.68], [-6.5, -4.53, 24.73], [-6.68, -3.02, 26.87], [-8.7, -1.32, 27.07], [-7.63, -7.52, 29.31], [-6.96, -4.08, 29.36], [-4.32, -5.63, 8.0], [-2.15, -4.42, 7.27], [-2.16, -3.04, 9.49], [-4.32, -1.51, 9.66], [-4.32, -6.07, 11.82], [-2.16, -4.54, 11.73], [-2.16, -3.06, 13.92], [-4.32, -1.53, 13.92], [-4.32, -6.11, 16.08], [-2.16, -4.58, 16.08], [-2.16, -3.06, 18.24], [-4.32, -1.53, 18.24], [-4.32, -6.11, 20.4], [-2.16, -4.58, 20.4], [-2.16, -3.06, 22.56], [-4.32, -1.53, 22.56], [-4.3, -5.98, 24.6], [-2.09, -4.56, 24.74], [-2.09, -3.05, 26.9], [-4.37, -1.68, 26.76], [-4.57, -6.08, 28.92], [-2.39, -4.32, 29.27], [-8.64, -11.74, 8.0], [-6.48, -10.53, 7.27], [-6.48, -9.15, 9.49], [-8.64, -7.62, 9.66], [-8.64, -12.18, 11.82], [-6.48, -10.65, 11.73], [-6.48, -9.17, 13.92], [-8.64, -7.64, 13.92], [-4.32, 0.0, 16.08], [-6.48, -10.69, 16.08], [-6.48, -9.17, 18.24], [-8.64, -7.64, 18.24], [-8.64, -12.22, 20.4], [-6.48, -10.69, 20.4], [-6.48, -9.17, 22.56], [-8.64, -7.64, 22.56], [-8.68, -12.21, 24.73], [-6.47, -10.77, 24.65], [-6.44, -9.23, 26.75], [-8.56, -7.6, 26.83], [-4.04, -0.76, 29.21], [-6.72, -10.76, 28.99], [-4.32, -11.74, 8.0], [-10.8, -10.53, 7.27], [-10.8, -9.15, 9.49], [-4.32, -7.62, 9.66], [-4.32, -12.18, 11.82], [-10.8, -10.65, 11.73], [-10.8, -9.17, 13.92], [-4.32, -7.64, 13.92], [0.0, 0.0, 16.08], [-10.8, -10.69, 16.08], [-10.8, -9.17, 18.24], [-4.32, -7.64, 18.24], [-4.32, -12.22, 20.4], [-10.8, -10.69, 20.4], [-10.8, -9.17, 22.56], [-4.32, -7.64, 22.56], [-8.61, -0.05, 24.75], [-10.82, -10.65, 24.8], [-10.81, -8.94, 26.82], [-4.41, -7.51, 26.71], [-7.03, -0.29, 29.04], [-11.23, -9.29, 29.47], [-2.5, -1.86, 40.75], [-6.82, -11.6, 40.75], [-9.03, -3.07, 40.75], [-0.35, -0.62, 39.66], [-3.25, -0.62, 38.92], [-1.81, -3.06, 38.51], [-8.3, -11.61, 37.02], [-3.98, -1.85, 37.02], [-1.81, -0.62, 37.02], [-1.77, -3.08, 35.54], [-0.38, -0.63, 35.07], [-3.27, -0.63, 34.81], [-9.75, -4.23, 33.04], [-1.13, -1.82, 33.08], [-3.28, -3.11, 33.15], [-3.45, -0.7, 32.06], [-1.95, -2.91, 31.1], [-0.96, -0.47, 30.57], [-6.82, -4.31, 40.75], [-6.82, -1.82, 40.75], [-4.71, -5.51, 40.75], [-4.67, -3.06, 39.66], [-7.57, -3.06, 38.92], [-6.13, -5.51, 38.51], [-8.3, -1.83, 37.02], [-8.3, -4.29, 37.02], [-6.13, -3.06, 37.02], [-6.11, -5.5, 35.54], [-4.73, -3.11, 35.08], [-7.59, -3.1, 34.59], [-5.41, -6.75, 33.12], [-5.43, -4.35, 33.03], [-7.56, -5.46, 33.09], [-7.63, -2.75, 31.64], [-6.13, -5.78, 30.96], [-4.7, -3.21, 30.78], [-6.82, -9.19, 40.75], [-6.82, -6.71, 40.75], [-4.71, -10.4, 40.75], [-4.67, -7.95, 39.66], [-7.57, -7.95, 38.92], [-6.13, -10.4, 38.51], [-8.3, -6.72, 37.02], [-8.3, -9.18, 37.02], [-6.13, -7.95, 37.02], [-6.1, -10.41, 35.54], [-4.67, -7.94, 35.08], [-7.58, -7.95, 34.82], [-5.43, -11.63, 33.1], [-5.41, -9.22, 33.17], [-7.6, -10.4, 33.2], [-7.64, -7.87, 32.08], [-6.25, -10.36, 31.26], [-4.79, -8.28, 30.88], [-2.5, -6.75, 40.75], [-2.5, -4.27, 40.75], [-9.03, -7.95, 40.75], [-9.0, -5.51, 39.66], [-3.25, -5.51, 38.92], [-10.45, -7.95, 38.51], [-3.98, -4.28, 37.02], [-3.98, -6.73, 37.02], [-10.45, -5.5, 37.02], [-10.47, -7.92, 35.54], [-9.02, -5.47, 35.05], [-3.27, -5.48, 34.64], [-9.75, -9.17, 33.16], [-9.77, -6.7, 33.12], [-3.24, -8.0, 33.08], [-3.3, -5.7, 31.73], [-10.3, -7.89, 31.12], [-9.02, -5.37, 30.81], [-11.14, -11.64, 40.75], [-11.14, -9.15, 40.75], [-4.71, -0.62, 40.75], [-9.0, -10.4, 39.66], [-11.89, -10.39, 38.92], [-6.13, -0.62, 38.51], [-3.98, -9.17, 37.02], [-12.62, -11.62, 37.02], [-10.45, -10.39, 37.02], [-6.17, -0.64, 35.54], [-9.04, -10.39, 35.12], [-11.9, -10.37, 34.65], [-5.47, -1.91, 33.16], [-9.76, -11.59, 33.2], [-7.6, -0.63, 33.12], [-11.78, -10.69, 31.73], [-5.89, -0.63, 31.18], [-8.89, -10.29, 30.74]], "largest_force_eV_per_A": 0.021}, "notes_on_the_results": {"warnings": ["The Fermi level has reached r²SCAN's own conduction band, whose carriers hold it back, so the barriers are less sure. The edges are read just behind the relaxed atoms.", "A negative barrier's size isn't reliable, since the edges were corrected after the charge had settled, and the k-mesh misses the band's extremum. It means that there is little or no barrier, and that the other is about the gap.", "The joined cell has rearranged, moving an atom of Cd in CdSe by 1.8 Å, and another search could end elsewhere."]}, "run_times": ["structure search with the learned potential PET-MAD and D3 (178 atoms): 360 s on 16 vCPUs (AMD EPYC).", "r²SCAN+rVV10 potentials and edges of a bulk crystal in our DFT code (2 atoms): 6 s on 16 vCPUs (Intel Xeon).", "HSE06 band edges of a bulk crystal in our DFT code (2 atoms): 11 s on 16 vCPUs (Intel Xeon).", "r²SCAN+rVV10 relaxation of a slab in our DFT code, 7 runs (88 to 178 atoms): 100 to 975 s each on 16 vCPUs (AMD EPYC, Intel Xeon).", "r²SCAN+rVV10 single point of a slab in our DFT code, 3 runs (178 atoms): 493 to 625 s each on 60 vCPUs (Intel Xeon).", "r²SCAN+rVV10 single point of a slab in our DFT code, 4 runs (88 to 90 atoms): 168 to 283 s each on 16 vCPUs (AMD EPYC, Intel Xeon)."]}